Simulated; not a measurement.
{"material": "Pnnm OsAs₂(010) on R-3 In₆WO₁₂(11-20)", "family": "junctions of semiconductors and insulators", "design": {"substrate": "In6WO12", "film": "OsAs2", "fit": 1}, "method": "One abrupt interface between two stoichiometric slabs in vacuum, at 0 K, with the film strained to the substrate. Indices are on the axes of each space group's standard setting. Each crystal was relaxed beforehand in r²SCAN+rVV10 in VASP. The learned potential PET-MAD ranked its faces and endings, and with D3 chose the arrangement, and but for magnetic metals and some other magnets set the film's thinning and inner displacements and each slab's far face, which DFT holds as they are. r²SCAN+rVV10 in our DFT code (PAW, 480 eV, dipole correction) relaxed up to 6 Å on each side of the interface, and the same atoms of each slab alone, for up to three pairs of endings. The values are those of the pair with the highest work of separation less the cost of its two cuts, which is the potential's less what the bare slabs gain in DFT. Band edges are those of the unstrained bulk crystals in HSE06, plus any spin–orbit shift from r²SCAN in VASP, lined up by the atoms' potentials in each slab's middle, and followed to the interface along any field there.", "check_against_measurements": {"summary": "The valence offsets were compared with published measurements on 103 pairs, whatever face was measured, and the conduction offsets on 40, many of them derived from measured gaps. They were 0.91 and 0.93 eV off (root mean square). Half of the valence offsets were within 0.38 eV, but 19 missed by over 1 eV, and the worst by 3.9 eV. Sorted afterwards, those with a face that is said to be made neutral by a partly filled plane, or with a warning of a field, did no better than predicting no change, and those with a gap of over 6 eV were about 1.2 eV off. The work and the dipole are unchecked. About a fifth of the library was added after this comparison: most of its magnets, ordered alloys and semimetals, every crystal of over 24 atoms, and those with Pr, Nd or a noble gas.", "properties": {"valence offset": {"bar": "missed, with a mean error in a change of 0.92 eV, against a bar of 0.35 and 1.76 for predicting no change", "least_change_taken_as_resolved": "0.95 eV"}, "conduction offset": {"bar": "missed, with a mean error in a change of 0.70 eV, against a bar of 0.35 and 1.42 for predicting no change", "least_change_taken_as_resolved": "0.95 eV"}}}, "warnings": ["Nothing tests how far the two crystals would react in time, or whether this interface could be grown. Other faces, endings or oxygen contents can give very different values."], "caution": "Some of these results are doubtful; see the notes after them.", "substrate": {"formula": "In6WO12", "space_group": "R-3", "lattice_lengths_A": [9.497, 9.497, 8.948], "face": "(11-20)", "cells_in_the_ending": 1, "outer_planes_before_relaxing": "InO, InO at 0.7 Å, InO₃ at 1.3 Å, O at 1.6 Å", "on_the_relaxed_bare_face": "each element's outermost atom lies at a depth of 0.0 Å for O, 0.3 Å for In and 1.8 Å for W", "hse06_gap_eV": 3.72, "r2scan_rvv10_gap_without_spin_orbit_coupling_eV": 2.7, "spin_orbit_coupling_included": true, "bare_ionisation_energy_eV": 6.9, "bare_electron_affinity_eV": 3.18}, "film": {"formula": "OsAs2", "space_group": "Pnnm", "lattice_lengths_A": [5.411, 6.197, 3.027], "face": "(010)", "cells_in_the_ending": 1, "outer_planes_before_relaxing": "As, Os at 0.8 Å, As at 1.7 Å", "on_the_relaxed_bare_face": "each element's outermost atom lies at a depth of 0.0 Å for As and 1.0 Å for Os", "note": "The lattice lengths are the unstrained crystal's, and the bare levels the strained film's.", "hse06_gap_eV": 1.25, "r2scan_rvv10_gap_without_spin_orbit_coupling_eV": 0.81, "spin_orbit_coupling_included": true, "bare_ionisation_energy_eV": 5.85, "bare_electron_affinity_eV": 4.59}, "fit": "3 cells of OsAs₂(010) on 1 of In₆WO₁₂(11-20), with [101] along [1-10-1], in 49.1 Å² and 148 atoms; the film is strained by +1.3% and −1.5% in the plane and −0.2% along its normal", "values": {"valence_offset_eV": 1.37, "conduction_offset_eV": -1.1, "work_of_separation_J_per_m2": 1.04, "shortest_distance_across_A": 2.35, "interface_dipole_eV": 0.31, "alignment": "straddling (type I), with the lower conduction edge in OsAs₂ and the higher valence edge in OsAs₂"}, "standard_errors": {}, "definitions": {"valence_offset_eV": "The film's valence edge less the substrate's.", "conduction_offset_eV": "The film's conduction edge less the substrate's.", "work_of_separation_J_per_m2": "The energy to part the interface into two relaxed slabs, with the film still strained.", "shortest_distance_across_A": "The shortest distance between an atom of the substrate and one of the film.", "interface_dipole_eV": "How far joining raises the film's levels against the substrate's, from where a common vacuum level puts them."}, "search": ["the learned potential PET-MAD, with D3's dispersion, relaxed 32 placings, and has a work of separation of 1.17 J/m² for this one", "In₆WO₁₂ ends, before relaxing and in one cell of its face, in InO, InO at 0.7 Å, InO₃ at 1.3 Å, O at 1.6 Å", "OsAs₂ ends, before relaxing and in one cell of its face, in As, Os at 0.8 Å, As at 1.7 Å"], "other_endings": [], "bonding": "shortest distance across 2.35 Å (Os–O, the film's atom first); contacts within 1.17 times their covalent radii and 0.7 Å of both atoms' shortest: Os–O 2.0 per nm² at 2.35 Å, As–In 4.1 per nm² at 2.69–2.73 Å, Os–In 4.1 per nm² at 2.84–3.19 Å", "structure": {"cell_A": [[6.242, 0.0, 0.0], [-1.965, 7.861, 0.0], [0.0, 0.0, 56.0]], "symbols": "In O O In O O In O O W O O In O O In O O In In O O In O O In O O W O O In O O In O O In In O O In O O In O O W O O In O O In O O In In O O In O O In O O W O O In O O In O O In As Os As As Os As As Os As As Os As As Os As As Os As As Os As As Os As As Os As As Os As As Os As As Os As As Os As As Os As As Os As As Os As As Os As As Os As As Os As As Os As As Os As As Os As As Os As As Os As", "substrate_atoms": 76, "positions_from_the_learned_potential_A": [[3.83, 1.02, 6.81], [1.07, 6.94, 6.53], [4.8, 2.82, 6.95], [-0.83, 7.38, 7.37], [1.91, 1.54, 7.28], [4.51, 5.46, 7.37], [2.42, 5.69, 7.68], [3.37, 7.83, 7.67], [0.69, 4.39, 7.79], [-0.94, 3.9, 8.35], [3.31, 3.83, 8.97], [1.12, 0.06, 9.44], [1.92, 2.17, 9.3], [-0.35, 2.43, 9.4], [2.12, 6.32, 9.64], [5.32, 0.31, 9.9], [-0.8, 4.95, 10.05], [3.44, 0.97, 10.42], [0.29, 6.83, 10.73], [3.08, 4.92, 10.93], [1.83, 3.04, 11.22], [3.91, 6.85, 11.62], [-0.04, 3.64, 11.87], [1.15, 5.54, 12.09], [5.6, 1.55, 12.28], [3.32, 1.81, 12.36], [4.17, 3.9, 12.37], [1.79, 0.23, 12.56], [6.24, 0.0, 13.22], [2.48, 7.63, 13.88], [0.11, 3.96, 14.07], [0.95, 6.05, 14.08], [-1.33, 6.31, 14.16], [3.13, 2.32, 14.35], [4.32, 4.22, 14.57], [0.37, 1.01, 14.82], [2.45, 4.84, 15.2], [1.27, 2.93, 15.43], [3.98, 1.0, 15.76], [0.85, 6.95, 15.98], [4.89, 2.92, 16.37], [-1.02, 7.57, 16.62], [2.13, 1.61, 16.83], [4.62, 5.48, 17.03], [2.34, 5.74, 17.1], [3.19, 7.83, 17.12], [0.81, 4.16, 17.31], [5.26, 3.93, 17.97], [3.47, 3.7, 18.63], [1.09, 0.03, 18.82], [1.93, 2.12, 18.83], [-0.34, 2.38, 18.91], [2.14, 6.25, 19.1], [5.3, 0.29, 19.31], [-0.6, 4.93, 19.56], [3.41, 0.87, 20.01], [0.22, 6.86, 20.23], [3.01, 4.98, 20.48], [1.85, 3.04, 20.72], [4.09, 6.9, 21.08], [-0.03, 3.63, 21.31], [1.15, 5.55, 21.57], [5.57, 1.56, 21.97], [3.33, 1.83, 21.87], [4.19, 3.92, 21.8], [1.74, 0.44, 22.32], [4.23, 7.83, 22.84], [2.52, 7.36, 23.25], [0.18, 3.86, 23.48], [0.99, 5.94, 23.61], [-1.17, 6.21, 23.51], [3.17, 2.46, 23.83], [4.27, 4.3, 23.92], [0.18, 0.72, 24.68], [2.59, 5.18, 24.94], [1.32, 2.53, 24.61], [3.2, 5.35, 49.47], [3.97, 3.22, 48.46], [0.08, 3.65, 47.78], [3.23, 3.63, 46.29], [0.92, 3.19, 45.48], [4.89, 2.73, 44.65], [3.17, 5.35, 43.23], [4.05, 3.2, 42.4], [0.11, 3.65, 41.58], [3.23, 3.65, 40.13], [0.93, 3.19, 39.31], [4.87, 2.73, 38.48], [3.17, 5.35, 37.04], [4.05, 3.2, 36.22], [0.11, 3.65, 35.4], [3.23, 3.65, 33.95], [0.93, 3.19, 33.13], [4.87, 2.73, 32.3], [3.18, 5.36, 30.86], [4.04, 3.18, 30.06], [0.09, 3.64, 29.31], [3.18, 3.64, 27.84], [0.88, 3.19, 27.13], [4.86, 2.85, 26.23], [1.77, 2.73, 49.47], [2.55, 0.6, 48.46], [4.89, 1.03, 47.78], [1.8, 1.01, 46.29], [5.74, 0.57, 45.48], [3.47, 0.11, 44.65], [1.75, 2.73, 43.23], [2.62, 0.58, 42.4], [4.92, 1.03, 41.58], [1.8, 1.03, 40.13], [5.74, 0.57, 39.31], [3.44, 0.11, 38.48], [1.75, 2.73, 37.04], [2.62, 0.58, 36.22], [4.92, 1.03, 35.4], [1.8, 1.03, 33.95], [5.74, 0.57, 33.13], [3.44, 0.11, 32.3], [1.77, 2.71, 30.9], [2.63, 0.55, 30.02], [4.91, 1.01, 29.13], [1.83, 0.99, 27.7], [5.68, 0.64, 26.84], [3.46, 0.07, 25.99], [0.35, 0.11, 49.47], [-0.84, 5.84, 48.46], [1.5, 6.27, 47.78], [4.65, 6.25, 46.29], [2.35, 5.81, 45.48], [0.08, 5.35, 44.65], [0.32, 0.11, 43.23], [-0.77, 5.82, 42.4], [1.53, 6.27, 41.58], [4.65, 6.27, 40.13], [2.35, 5.81, 39.31], [0.05, 5.35, 38.48], [0.32, 0.11, 37.04], [-0.77, 5.82, 36.22], [1.53, 6.27, 35.4], [4.65, 6.27, 33.95], [2.35, 5.81, 33.13], [0.05, 5.35, 32.3], [0.32, 0.14, 30.83], [-0.78, 5.83, 30.04], [1.55, 6.26, 29.19], [4.6, 6.32, 27.77], [2.32, 5.77, 26.94], [0.02, 5.34, 26.28]], "relaxed_positions_A": [[3.83, 1.02, 6.81], [1.07, 6.94, 6.53], [4.8, 2.82, 6.95], [-0.83, 7.38, 7.37], [1.91, 1.54, 7.28], [4.51, 5.46, 7.37], [2.42, 5.69, 7.68], [3.37, 7.83, 7.67], [0.69, 4.39, 7.79], [-0.94, 3.9, 8.35], [3.31, 3.83, 8.97], [1.12, 0.06, 9.44], [1.92, 2.17, 9.3], [-0.35, 2.43, 9.4], [2.12, 6.32, 9.64], [5.32, 0.31, 9.9], [-0.8, 4.95, 10.05], [3.44, 0.97, 10.42], [0.29, 6.83, 10.73], [3.08, 4.92, 10.93], [1.83, 3.04, 11.22], [3.91, 6.85, 11.62], [-0.04, 3.64, 11.87], [1.15, 5.54, 12.09], [5.6, 1.55, 12.28], [3.32, 1.81, 12.36], [4.17, 3.9, 12.37], [1.79, 0.23, 12.56], [6.24, 0.0, 13.22], [2.48, 7.63, 13.88], [0.11, 3.96, 14.07], [0.95, 6.05, 14.08], [-1.33, 6.31, 14.16], [3.13, 2.32, 14.35], [4.32, 4.22, 14.57], [0.37, 1.01, 14.82], [2.45, 4.84, 15.2], [1.27, 2.93, 15.43], [3.98, 1.0, 15.76], [0.85, 6.95, 15.98], [4.89, 2.92, 16.37], [-1.02, 7.57, 16.62], [2.13, 1.61, 16.83], [4.62, 5.48, 17.03], [2.34, 5.74, 17.1], [3.19, 7.83, 17.12], [0.81, 4.16, 17.31], [5.26, 3.93, 17.97], [3.47, 3.7, 18.63], [1.09, 0.03, 18.82], [1.93, 2.12, 18.83], [-0.34, 2.38, 18.91], [2.14, 6.25, 19.1], [5.3, 0.29, 19.31], [-0.6, 4.94, 19.55], [3.42, 0.88, 19.97], [0.22, 6.87, 20.25], [3.0, 4.97, 20.49], [1.82, 2.98, 20.73], [4.03, 6.88, 21.09], [-0.05, 3.61, 21.27], [1.17, 5.51, 21.56], [5.6, 1.5, 21.9], [3.3, 1.77, 21.85], [4.16, 3.86, 21.77], [1.86, 0.15, 22.23], [4.21, 7.82, 22.84], [2.56, 7.31, 23.39], [0.12, 3.88, 23.42], [0.86, 6.01, 23.55], [-1.31, 6.17, 23.6], [3.24, 2.33, 23.82], [4.23, 4.21, 23.91], [0.37, 0.9, 24.5], [2.33, 4.73, 24.95], [1.38, 2.72, 24.54], [3.67, 6.14, 49.53], [4.45, 4.02, 48.51], [0.55, 4.45, 47.84], [3.71, 4.43, 46.34], [1.4, 3.99, 45.54], [5.37, 3.52, 44.71], [3.65, 6.15, 43.28], [4.52, 3.99, 42.46], [0.58, 4.45, 41.64], [3.71, 4.45, 40.19], [1.41, 3.99, 39.37], [5.34, 3.52, 38.54], [3.65, 6.15, 37.1], [4.52, 3.99, 36.27], [0.58, 4.45, 35.45], [3.71, 4.45, 34.0], [1.41, 3.99, 33.18], [5.34, 3.52, 32.35], [3.67, 6.15, 30.94], [4.52, 3.98, 30.12], [0.57, 4.41, 29.26], [3.67, 4.45, 27.9], [1.38, 4.12, 27.01], [5.28, 3.6, 26.31], [2.25, 3.52, 49.53], [3.03, 1.4, 48.51], [5.37, 1.83, 47.84], [2.28, 1.81, 46.34], [6.22, 1.37, 45.54], [3.94, 0.9, 44.71], [2.22, 3.53, 43.28], [3.1, 1.37, 42.46], [5.4, 1.83, 41.64], [2.28, 1.83, 40.19], [6.22, 1.37, 39.37], [3.92, 0.9, 38.54], [2.22, 3.53, 37.1], [3.1, 1.37, 36.27], [5.4, 1.83, 35.45], [2.28, 1.83, 34.0], [6.22, 1.37, 33.18], [3.92, 0.9, 32.35], [2.22, 3.53, 30.92], [3.1, 1.37, 30.08], [5.4, 1.81, 29.23], [2.29, 1.82, 27.74], [6.12, 1.39, 27.01], [3.93, 0.84, 26.05], [0.82, 0.9, 49.53], [-0.36, 6.64, 48.51], [1.98, 7.07, 47.84], [5.13, 7.05, 46.34], [2.82, 6.61, 45.54], [0.55, 6.14, 44.71], [0.8, 0.91, 43.28], [-0.29, 6.61, 42.46], [2.01, 7.07, 41.64], [5.13, 7.07, 40.19], [2.83, 6.61, 39.37], [0.53, 6.14, 38.54], [0.8, 0.91, 37.1], [-0.29, 6.61, 36.27], [2.01, 7.07, 35.45], [5.13, 7.07, 34.0], [2.83, 6.61, 33.18], [0.53, 6.14, 32.35], [0.81, 0.92, 30.9], [-0.28, 6.6, 30.09], [2.02, 7.06, 29.3], [5.1, 7.1, 27.83], [2.8, 6.61, 27.16], [0.52, 6.28, 26.24]], "largest_force_eV_per_A": 0.051}, "notes_on_the_results": {"warnings": ["Alone, the slab of OsAs₂ has states deep in its gap, as a face that isn't fully reconstructed does. Its bare levels, the dipole and the work may therefore be far from a real surface's, and so may the line-up where the crystals hardly bond."]}, "run_times": ["structure search with the learned potential PET-MAD and D3 (148 atoms): 521 s on 16 vCPUs (AMD EPYC).", "r²SCAN+rVV10 potentials and edges of a bulk crystal in our DFT code, 2 runs (6 to 19 atoms): 9 to 11 s each on 16 vCPUs (Intel Xeon).", "HSE06 band edges of a bulk crystal in our DFT code (19 atoms): 12 s on 60 vCPUs (AMD EPYC).", "HSE06 band edges of a bulk crystal in our DFT code (6 atoms): 9 s on 16 vCPUs (AMD EPYC).", "r²SCAN+rVV10 relaxation of a slab in our DFT code, 4 runs (72 to 148 atoms): 101 to 3,346 s each on 16 vCPUs (Intel Xeon).", "r²SCAN+rVV10 single point of a slab in our DFT code, 3 runs (72 to 148 atoms): 70 to 453 s each on 16 vCPUs (Intel Xeon)."]}